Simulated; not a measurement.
{"formula": "Sr2VN3", "space_group": "Cmce", "property": "elastic stiffness", "method": {"name": "r²SCAN, from the stresses under small strains with the atoms relaxed, at 0 K", "program": "dft", "known_error": "In our tests of r²SCAN on semiconductors and insulators without moments, the bulk modulus was typically 6% from the measured one (167 crystals), and the shear modulus 4%, mostly too high (57)."}, "notes": ["The remaining notes are on the crystal's structure and ground state.", "The gap in r²SCAN is typically 20 to 30% too narrow, by our tests."], "caution": "Some of these results are doubtful; see the notes after them.", "values": {"bulk_modulus_GPa": null, "shear_modulus_GPa": null, "young_modulus_GPa": null, "poisson_ratio": null, "elastically_stable": null, "elastic_constants_GPa": null, "density_g_per_cm3": 4.62}, "structure": {"cell": {"a": 5.702, "b": 11.004, "c": 12.299}, "sites": [["Sr", "8f", 0, 0.0532, 0.1456], ["Sr", "8f", 0, 0.1391, 0.5775], ["V", "8f", 0, 0.2475, 0.3363], ["N", "8e", 0.25, 0.2872, 0.25], ["N", "8f", 0, 0.0893, 0.3664], ["N", "8f", 0, 0.1605, 0.9536]], "relaxed_in": "r²SCAN", "starting_structure": "a guess, made by putting other elements into another crystal's structure, and relaxing or resizing it with learned potentials"}, "ground_state": {"method": "r²SCAN", "program": "dft", "energy_above_hull_meV_per_atom": 0, "magnetic_order": "none"}, "notes_on_the_results": {"notes": ["A strain of about 1% moves atoms by up to 0.21 Å, too far for the stresses to be taken as linear in it, so there are no reliable elastic constants. The crystal is very soft along that motion, or unstable. Atoms of the site N1, counting that element's sites in the structure's order, move furthest, one of them roughly along b, under the strain ε₂ = −1%, ε₅ = +1.5% (x along a and y in the plane of a and b).", "A linear fit to the stresses all the same gives, in GPa, C₁₁ = 173, C₁₂ = 38.8, C₁₃ = 50.2, C₂₂ = 160, C₂₃ = 53.1, C₃₃ = 204, C₄₄ = 43.1, C₅₅ = 6.9, C₆₆ = 19.0 (atoms relaxed under strains of about 1%, x along a and y in the plane of a and b). Hill's mean of those gives a bulk modulus of 90.5 GPa and a shear modulus of 30.0 GPa. These numbers may be far off, and don't count as results."]}, "run_times": {"this_property": ["r²SCAN relaxation in a fixed cell for the elastic constants, 6 runs (24 atoms, 75 k-points): from 21 s (5 steps) to 99 s (7 steps) on 16 vCPUs, summing to 3.7 min."]}}